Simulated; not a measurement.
{"formula": "MgHfZn4", "space_group": "P6/mmm", "property": "plasma frequency and Fermi velocity", "method": {"name": "r²SCAN", "program": "The DFT code and BoltzTraP2 26.3.1", "known_error": "In our tests on 28 metals, its plasma frequencies missed the measured ones by 13% in the median and were mostly too high, most of all in the magnets Fe and FeSn, at 1.7 and 2.6 times the measured."}, "notes": ["BoltzTraP2 interpolated the bands from 162 irreducible k-points. The sums over the Fermi surface are at 300 K, without spin–orbit coupling. The plasma frequency is Drude's, unscreened. All electrons are taken to have one mean free path λ, which isn't calculated. Correlations that make electrons heavier are left out."], "structure": {"cell": {"a": 4.303, "c": 6.186}, "sites": [["Mg", "1a", 0, 0, 0], ["Hf", "1b", 0, 0, 0.5], ["Zn", "4h", "1/3", "2/3", 0.2678]], "relaxed_in": "r²SCAN", "starting_structure": "a guess, made by putting other elements into another crystal's structure, and relaxing or resizing it with learned potentials"}, "values": {"plasma_frequency_eV": 5.64, "rms_fermi_velocity_1e5_m_per_s": 8.67, "resistivity_times_mean_free_path_1e-16_ohm_m2": 13.6, "lowest_plasma_frequency_eV": 5.49, "highest_plasma_frequency_eV": 5.93, "resistivity_times_mean_free_path_along_best_axis_1e-16_ohm_m2": 12.9, "resistivity_times_mean_free_path_along_worst_axis_1e-16_ohm_m2": 14.0}, "ground_state": {"method": "r²SCAN", "program": "dft", "energy_above_hull_meV_per_atom": 0, "magnetic_order": "none"}, "notes_on_the_results": {"notes": ["The plasma frequency is 5.49 eV in the ab plane and 5.93 along c, with a root mean square of 5.64. On their own k-mesh, these sums have 0.27 states per eV and atom at the Fermi level.", "The resistivity times λ is 14.0 × 10⁻¹⁶ Ω m² in the ab plane and 12.9 along c, with a harmonic mean of 13.6."]}, "run_times": {"this_property": ["r²SCAN single point with band energies, 3 runs (6 atoms, 567 k-points): from 10 s (bands at 80 k-points) to 18 s (bands at 320 k-points) on 4 vCPUs (AMD EPYC), summing to 39 s.", "BoltzTraP2, band interpolation and Boltzmann transport, 2 runs (6 atoms, 3 bands): 10 s (80 irreducible k-points) and 11 s (162 irreducible k-points) on 4 vCPUs (AMD EPYC).", "Together these used 4.0 vCPU-minutes."]}}